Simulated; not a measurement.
{"formula": "FrNaCl2", "space_group": "P4/nmm", "property": "effective masses", "method": {"name": "r²SCAN+rVV10 without spin–orbit coupling or phonons, as the bare bands' conductivity masses, averaged over each edge's carriers at 300 K", "program": "The DFT code and BoltzTraP2 26.3.1", "known_error": "In our tests against HSE06 with spin–orbit coupling, r²SCAN's mean masses were 8% off for the electrons of 12 semiconductors and 13% off for the holes of nine, which were mostly too light."}, "notes": ["A carrier's mass is the harmonic mean over directions.", "The distance to the next band is the least at one k-point, among the states within 0.1 eV of the edge.", "Spin–orbit coupling on its heavy atoms can change the masses markedly.", "Spin–orbit coupling splits a degenerate valence top, and can make the holes' density-of-states mass lighter.", "The remaining notes are on the crystal's structure and ground state.", "Nearly all the compounds of Fr from which the hull is built are copies of like elements' compounds, so a missing competing phase is likelier than usual.", "The gap of a halide in r²SCAN+rVV10 is typically 25 to 35% too narrow, by our tests."], "caution": "Some of these results are doubtful; see the notes after them.", "values": {"electron_mass_mₑ": 0.38, "electron_masses_by_direction_mₑ": {"in the ab plane": 0.37, "along c": 0.38}, "electron_density_of_states_mass_mₑ": 0.37, "effective_density_of_conduction_states_at_300_K_per_cm3": 5.7e+18, "conduction_bottom_at": "Γ", "distance_to_the_next_conduction_band_eV": 0.98, "hole_mass_mₑ": 2.5, "hole_masses_by_direction_mₑ": {"in the ab plane": 1.7, "along c": 21}, "hole_density_of_states_mass_mₑ": 12, "effective_density_of_valence_states_at_300_K_per_cm3": 1.1e+21, "valence_top_at": "M", "distance_to_the_next_valence_band_eV": 0.0}, "structure": {"origin_choice": 2, "cell": {"a": 5.131, "c": 9.939}, "sites": [["Fr", "2c", 0.25, 0.25, 0.3047], ["Na", "2c", 0.25, 0.25, 0.9155], ["Cl", "2a", 0.75, 0.25, 0], ["Cl", "2c", 0.25, 0.25, 0.6522]], "relaxed_in": "r²SCAN+rVV10", "starting_structure": "a guess, made by putting other elements into another crystal's structure, with its cell estimated from like compounds, by learned potentials and a fit to DFT's volumes"}, "ground_state": {"method": "r²SCAN+rVV10", "program": "dft", "energy_above_hull_meV_per_atom": 39, "magnetic_order": "none"}, "notes_on_the_results": {"notes": ["Two bands meet at the valence top, to within 5 meV.", "With spin–orbit coupling the valence top is at Z, so the holes' masses may differ from these."]}, "run_times": {"this_property": ["r²SCAN+rVV10 single point with band energies, 2 runs (8 atoms, 75 k-points): 18 s (bands at 1 k-point) and 24 s (bands at 30 k-points) on 4 vCPUs (Intel Xeon).", "r²SCAN+rVV10 single point with band energies, 5 runs (8 atoms, 75 k-points): from 9 s (bands at 137 k-points) to 32 s (bands at 247 k-points) on 16 vCPUs (Intel Xeon), summing to 1.9 min.", "BoltzTraP2, band interpolation and Boltzmann transport (8 atoms, 9 bands, 543 irreducible k-points): 12 s on 4 vCPUs (AMD EPYC).", "Together these used 35 vCPU-minutes."]}}